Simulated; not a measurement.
{"material": "C222₁ Y₃TaO₇(100) on Cmc2₁ Y₃GaO₆(110)", "family": "junctions of semiconductors and insulators", "design": {"substrate": "Y3GaO6", "film": "Y3TaO7", "fit": 1}, "method": "One abrupt interface between two stoichiometric slabs in vacuum, at 0 K, with the film strained to the substrate. Indices are on the axes of each space group's standard setting. Each crystal was relaxed beforehand in r²SCAN+rVV10 in VASP. The learned potential PET-MAD ranked its faces and endings, and with D3 chose the arrangement, and but for magnetic metals and some other magnets set the film's thinning and inner displacements and each slab's far face, which DFT holds as they are. r²SCAN+rVV10 in our DFT code (PAW, 480 eV, dipole correction) relaxed up to 6 Å on each side of the interface, and the same atoms of each slab alone, for up to three pairs of endings. The values are those of the pair with the highest work of separation less the cost of its two cuts, which is the potential's less what the bare slabs gain in DFT. Band edges are those of the unstrained bulk crystals in HSE06, plus any spin–orbit shift from r²SCAN in VASP, lined up by the atoms' potentials in each slab's middle, and followed to the interface along any field there.", "check_against_measurements": {"summary": "The valence offsets were compared with published measurements on 103 pairs, whatever face was measured, and the conduction offsets on 40, many of them derived from measured gaps. They were 0.91 and 0.93 eV off (root mean square). Half of the valence offsets were within 0.38 eV, but 19 missed by over 1 eV, and the worst by 3.9 eV. Sorted afterwards, those with a face that is said to be made neutral by a partly filled plane, or with a warning of a field, did no better than predicting no change, and those with a gap of over 6 eV were about 1.2 eV off. The work and the dipole are unchecked. About a fifth of the library was added after this comparison: most of its magnets, ordered alloys and semimetals, every crystal of over 24 atoms, and those with Pr, Nd or a noble gas.", "properties": {"valence offset": {"bar": "missed, with a mean error in a change of 0.92 eV, against a bar of 0.35 and 1.76 for predicting no change", "least_change_taken_as_resolved": "0.95 eV"}, "conduction offset": {"bar": "missed, with a mean error in a change of 0.70 eV, against a bar of 0.35 and 1.42 for predicting no change", "least_change_taken_as_resolved": "0.95 eV"}}}, "warnings": ["Nothing tests how far the two crystals would react in time, or whether this interface could be grown. Other faces, endings or oxygen contents can give very different values."], "caution": "Some of these results are doubtful; see the notes after them.", "substrate": {"formula": "Y3GaO6", "space_group": "Cmc2_1", "lattice_lengths_A": [8.82, 11.061, 5.396], "face": "(110)", "cells_in_the_ending": 1, "outer_planes_before_relaxing": "O, YO at 0.4 Å, GaO at 1.1 Å, YO at 1.9 Å", "on_the_relaxed_bare_face": "each element's outermost atom lies at a depth of 0.0 Å for O, 0.3 Å for Y and 0.7 Å for Ga", "hse06_gap_eV": 5.43, "r2scan_rvv10_gap_without_spin_orbit_coupling_eV": 4.34, "spin_orbit_coupling_included": true, "bare_ionisation_energy_eV": 6.37, "bare_electron_affinity_eV": 0.93}, "film": {"formula": "Y3TaO7", "space_group": "C222_1", "lattice_lengths_A": [7.451, 10.467, 7.424], "face": "(100)", "cells_in_the_ending": 1, "outer_planes_before_relaxing": "Y₂, O₄ at 0.5 Å, YTa₂O₆ at 2.0 Å, Y at 2.2 Å (the cut goes through a plane of Y₄O₂, and leaves it partly filled, with Y₂)", "on_the_relaxed_bare_face": "each element's outermost atom lies at a depth of 0.0 Å for O, 0.1 Å for Y and 1.5 Å for Ta", "note": "The lattice lengths are the unstrained crystal's, and the bare levels the strained film's.", "hse06_gap_eV": 5.07, "r2scan_rvv10_gap_without_spin_orbit_coupling_eV": 4.06, "spin_orbit_coupling_included": true, "bare_ionisation_energy_eV": 5.76, "bare_electron_affinity_eV": 0.69}, "fit": "1 cell of Y₃TaO₇(100) on 2 of Y₃GaO₆(110), with [001] along [1-10], in 76.3 Å² and 230 atoms; the film is strained by +3.1% and −4.7% in the plane and +1.3% along its normal", "values": {"valence_offset_eV": 0.72, "conduction_offset_eV": 0.35, "work_of_separation_J_per_m2": 1.86, "shortest_distance_across_A": 2.25, "interface_dipole_eV": 0.11, "alignment": "staggered (type II), with the lower conduction edge in Y₃GaO₆ and the higher valence edge in Y₃TaO₇"}, "standard_errors": {}, "definitions": {"valence_offset_eV": "The film's valence edge less the substrate's.", "conduction_offset_eV": "The film's conduction edge less the substrate's.", "work_of_separation_J_per_m2": "The energy to part the interface into two relaxed slabs, with the film still strained.", "shortest_distance_across_A": "The shortest distance between an atom of the substrate and one of the film.", "interface_dipole_eV": "How far joining raises the film's levels against the substrate's, from where a common vacuum level puts them."}, "search": ["the learned potential PET-MAD, with D3's dispersion, relaxed 64 placings of 2 pairs of endings, and has a work of separation of 1.96 J/m² for this one", "Y₃GaO₆ ends, before relaxing and in one cell of its face, in O, YO at 0.4 Å, GaO at 1.1 Å, YO at 1.9 Å", "Y₃TaO₇ ends, before relaxing and in one cell of its face, in Y₂, O₄ at 0.5 Å, YTa₂O₆ at 2.0 Å, Y at 2.2 Å (the cut goes through a plane of Y₄O₂, and leaves it partly filled, with Y₂)", "Y₃TaO₇ is chiral, and the search may have laid it in either hand"], "other_endings": ["in the same DFT with Y₃TaO₇ ending in YO, YO at 0.6 Å, O₂ at 0.8 Å, YTa₂O₆ at 2.2 Å (the cut goes through a plane of Y₂O₄, and leaves it partly filled, with YO), which ranks 0.24 J/m² behind: valence offset +0.27 eV, conduction offset −0.10 eV, dipole −0.02 eV and work of separation 1.31 J/m², with a bare ionisation energy of 6.08 eV for Y₃TaO₇ and O–Y nearest across (its joined cell's furthest atom, of O, moved 1.04 Å; less sure, for a field in a slab and a rearranged bare slab)"], "bonding": "shortest distance across 2.25 Å (O–Y, the film's atom first); contacts within 1.17 times their covalent radii and 0.7 Å of both atoms' shortest: O–Y 6.6 per nm² at 2.25–2.61 Å, Y–O 9.2 per nm² at 2.27–2.95 Å", "structure": {"cell_A": [[0.0, 7.073, 0.0], [-10.792, 0.0, 0.0], [0.0, 0.0, 53.76]], "symbols": "O Y O Ga O Y O O Y O O Y O O Y O Ga O Y O O Y O Ga O Y O O Y O O Y O O Y O Ga O Y O O Y O Ga O Y O O Y O O Y O O Y O Ga O Y O O Y O Ga O Y O O Y O O Y O O Y O Ga O Y O O Y O Ga O Y O O Y O O Y O O Y O Ga O Y O O Y O Ga O Y O O Y O O Y O O Y O Ga O Y O Y Y O O O O Y Ta O O O O O O Ta Y O O O O Y Y Y Y O O O O Y Ta O O O O O O Ta Y O O O O Y Y Y Y O O O O Y Ta O O O O O O Ta Y O O O O Y Y Y Y O O O O Y Ta O O O O O O Ta Y O O O O Y Y Y Y O O O O Y Ta O O O O O O Ta Y O O O O Y Y", "substrate_atoms": 120, "positions_from_the_learned_potential_A": [[-3.88, 6.77, 7.21], [-3.14, 4.75, 7.49], [-4.02, 2.82, 7.45], [-3.19, 1.25, 7.94], [-1.4, 1.38, 8.27], [-0.22, 6.66, 8.86], [-1.47, 4.74, 8.75], [-4.22, 4.93, 9.31], [-5.44, 3.0, 9.4], [-4.13, 1.09, 9.63], [-1.4, 6.8, 10.76], [-2.71, 4.8, 10.92], [-1.48, 2.92, 11.13], [-4.18, 3.19, 11.43], [-2.96, 1.34, 11.53], [-4.0, 6.39, 12.15], [-0.42, 6.58, 12.31], [-1.39, 5.1, 12.91], [-0.25, 3.15, 13.04], [-1.2, 0.84, 13.37], [-3.89, 1.51, 13.91], [-2.95, 6.28, 14.25], [-4.09, 4.33, 14.37], [-3.12, 2.85, 14.98], [-1.3, 3.04, 15.13], [-0.25, 1.02, 15.7], [-1.48, 6.24, 15.87], [-4.18, 6.53, 16.1], [-5.4, 4.61, 16.38], [-4.09, 2.59, 16.55], [-1.39, 1.34, 17.63], [-2.7, 6.38, 17.8], [-1.48, 4.47, 18.08], [-4.18, 4.76, 18.31], [-2.95, 2.9, 18.48], [-3.99, 0.88, 19.05], [-0.42, 1.08, 19.21], [-1.39, 6.67, 19.81], [-0.25, 4.72, 19.93], [-1.2, 2.41, 20.27], [-3.89, 3.09, 20.81], [-2.95, 0.78, 21.14], [-4.09, 5.9, 21.27], [-3.11, 4.43, 21.84], [-1.3, 4.61, 22.02], [-0.23, 2.58, 22.56], [-1.46, 0.72, 22.74], [-4.17, 1.01, 23.04], [-5.39, 6.2, 23.33], [-4.11, 4.18, 23.41], [-1.35, 2.95, 24.42], [-2.63, 0.86, 24.68], [-1.48, 6.05, 24.94], [-4.17, 6.31, 25.44], [-2.87, 4.45, 25.24], [-3.96, 2.53, 26.14], [-0.36, 2.77, 26.04], [-1.26, 1.21, 26.42], [-0.33, 6.26, 27.05], [-1.47, 4.01, 26.99], [-9.28, 6.77, 7.21], [-8.54, 4.75, 7.49], [-9.42, 2.82, 7.45], [-8.59, 1.25, 7.94], [-6.8, 1.38, 8.27], [-5.62, 6.66, 8.86], [-6.86, 4.74, 8.75], [-9.62, 4.93, 9.31], [-0.04, 3.0, 9.4], [-9.52, 1.09, 9.63], [-6.8, 6.8, 10.76], [-8.1, 4.8, 10.92], [-6.87, 2.92, 11.13], [-9.58, 3.19, 11.43], [-8.36, 1.34, 11.53], [-9.4, 6.39, 12.15], [-5.81, 6.58, 12.31], [-6.78, 5.1, 12.91], [-5.65, 3.15, 13.04], [-6.59, 0.84, 13.37], [-9.29, 1.51, 13.91], [-8.34, 6.28, 14.25], [-9.48, 4.33, 14.37], [-8.51, 2.85, 14.98], [-6.69, 3.04, 15.13], [-5.65, 1.02, 15.7], [-6.87, 6.24, 15.87], [-9.57, 6.53, 16.1], [-10.79, 4.61, 16.38], [-9.48, 2.59, 16.55], [-6.78, 1.34, 17.63], [-8.09, 6.38, 17.8], [-6.87, 4.47, 18.08], [-9.57, 4.76, 18.31], [-8.34, 2.9, 18.48], [-9.39, 0.88, 19.05], [-5.81, 1.08, 19.21], [-6.78, 6.67, 19.81], [-5.65, 4.72, 19.93], [-6.59, 2.41, 20.27], [-9.29, 3.09, 20.81], [-8.34, 0.78, 21.14], [-9.48, 5.9, 21.27], [-8.5, 4.43, 21.84], [-6.69, 4.61, 22.06], [-5.65, 2.58, 22.61], [-6.88, 0.73, 22.77], [-9.55, 1.0, 23.05], [-10.78, 6.17, 23.33], [-9.44, 4.18, 23.42], [-6.71, 2.82, 24.61], [-8.12, 0.88, 24.73], [-6.85, 6.1, 25.0], [-9.58, 6.28, 25.36], [-8.29, 4.49, 25.29], [-9.34, 2.56, 25.86], [-5.77, 2.65, 26.22], [-6.65, 1.16, 26.94], [-5.69, 6.21, 26.98], [-6.56, 4.1, 27.13], [-8.14, 0.14, 45.73], [-2.16, 5.89, 46.35], [-10.06, 0.54, 46.55], [-1.92, 0.99, 46.12], [-9.06, 5.16, 45.73], [-0.99, 4.12, 46.21], [-5.22, 4.31, 44.32], [-10.49, 4.44, 44.84], [-3.74, 5.9, 44.95], [-6.88, 1.98, 45.01], [-0.75, 6.19, 44.73], [-10.01, 2.57, 44.77], [-6.55, 6.08, 44.61], [-4.0, 2.6, 44.45], [-0.37, 1.03, 45.12], [-5.14, 0.77, 44.3], [-1.14, 1.07, 43.25], [-9.06, 0.38, 43.79], [-1.13, 4.2, 43.19], [-9.3, 4.41, 43.11], [-2.24, 6.16, 42.94], [-8.21, 2.4, 43.19], [-2.62, 2.6, 42.72], [-7.83, 6.0, 42.68], [-3.92, 0.5, 42.43], [-6.53, 1.02, 42.43], [-3.97, 4.69, 42.35], [-6.53, 3.94, 42.44], [-10.64, 4.26, 41.26], [-5.26, 4.3, 40.95], [-9.14, 6.06, 40.93], [-1.38, 2.54, 40.93], [-6.08, 6.07, 40.94], [-4.44, 2.53, 40.93], [-1.26, 6.07, 40.93], [-9.25, 2.53, 40.94], [-5.26, 0.76, 40.92], [-10.65, 0.76, 40.66], [-6.62, 1.11, 39.59], [-3.9, 0.41, 39.59], [-6.56, 4.12, 39.39], [-3.96, 4.48, 39.39], [-7.77, 6.13, 39.18], [-2.74, 2.47, 39.18], [-8.14, 2.6, 38.91], [-2.37, 5.99, 38.91], [-9.35, 0.57, 38.7], [-1.16, 0.95, 38.7], [-9.31, 4.63, 38.51], [-1.21, 3.97, 38.51], [-5.26, 4.3, 37.43], [-10.66, 4.3, 37.17], [-3.74, 6.06, 37.16], [-6.77, 2.54, 37.16], [-0.68, 6.07, 37.16], [-9.84, 2.53, 37.16], [-6.66, 6.07, 37.16], [-3.86, 2.53, 37.16], [-10.66, 0.76, 37.14], [-5.26, 0.76, 36.88], [-1.22, 1.11, 35.81], [-9.29, 0.41, 35.82], [-1.16, 4.12, 35.62], [-9.36, 4.48, 35.62], [-2.38, 6.13, 35.41], [-8.14, 2.47, 35.41], [-2.75, 2.6, 35.13], [-7.77, 5.99, 35.13], [-3.96, 0.57, 34.92], [-6.56, 0.95, 34.93], [-3.91, 4.63, 34.74], [-6.61, 3.97, 34.74], [-10.65, 4.3, 33.65], [-5.24, 4.31, 33.38], [-9.16, 6.1, 33.48], [-1.43, 2.58, 33.34], [-6.06, 6.07, 33.4], [-4.42, 2.53, 33.29], [-1.24, 6.05, 33.57], [-9.31, 2.43, 33.52], [-5.22, 0.74, 33.4], [-0.01, 0.69, 33.23], [-6.65, 1.03, 32.05], [-4.1, 0.4, 31.81], [-6.67, 4.07, 31.92], [-4.12, 4.61, 31.69], [-7.98, 6.04, 31.68], [-2.66, 2.66, 31.52], [-8.21, 2.51, 31.59], [-2.61, 6.18, 30.62], [-9.53, 0.51, 31.26], [-1.32, 0.79, 31.31], [-9.51, 4.42, 31.37], [-1.41, 4.41, 31.02], [-5.57, 4.28, 29.9], [-10.61, 4.16, 29.82], [-4.39, 6.08, 28.94], [-6.88, 2.48, 29.65], [-0.05, 6.0, 29.53], [-9.53, 2.47, 29.87], [-6.88, 6.11, 29.78], [-4.06, 2.49, 29.62], [-0.01, 0.88, 29.76], [-5.55, 0.78, 30.04], [-1.82, 0.26, 28.78], [-9.85, 0.76, 28.05], [-1.06, 2.61, 29.43], [-9.73, 4.28, 28.04], [-8.36, 2.43, 28.02], [-2.61, 2.14, 27.99]], "relaxed_positions_A": [[-3.88, 6.77, 7.21], [-3.14, 4.75, 7.49], [-4.02, 2.82, 7.45], [-3.19, 1.25, 7.94], [-1.4, 1.38, 8.27], [-0.22, 6.66, 8.86], [-1.47, 4.74, 8.75], [-4.22, 4.93, 9.31], [-5.44, 3.0, 9.4], [-4.13, 1.09, 9.63], [-1.4, 6.8, 10.76], [-2.71, 4.8, 10.92], [-1.48, 2.92, 11.13], [-4.18, 3.19, 11.43], [-2.96, 1.34, 11.53], [-4.0, 6.39, 12.15], [-0.42, 6.58, 12.31], [-1.39, 5.1, 12.91], [-0.25, 3.15, 13.04], [-1.2, 0.84, 13.37], [-3.89, 1.51, 13.91], [-2.95, 6.28, 14.25], [-4.09, 4.33, 14.37], [-3.12, 2.85, 14.98], [-1.3, 3.04, 15.13], [-0.25, 1.02, 15.7], [-1.48, 6.24, 15.87], [-4.18, 6.53, 16.1], [-5.4, 4.61, 16.38], [-4.09, 2.59, 16.55], [-1.39, 1.34, 17.63], [-2.7, 6.38, 17.8], [-1.48, 4.47, 18.08], [-4.18, 4.76, 18.31], [-2.95, 2.9, 18.48], [-3.99, 0.88, 19.05], [-0.42, 1.08, 19.21], [-1.39, 6.67, 19.81], [-0.25, 4.72, 19.93], [-1.2, 2.41, 20.27], [-3.89, 3.09, 20.81], [-2.95, 0.78, 21.14], [-4.09, 5.9, 21.27], [-3.12, 4.43, 21.85], [-1.3, 4.62, 22.01], [-0.23, 2.59, 22.57], [-1.46, 0.73, 22.74], [-4.18, 1.01, 23.03], [-5.4, 6.19, 23.34], [-4.11, 4.18, 23.42], [-1.35, 2.96, 24.42], [-2.64, 0.86, 24.68], [-1.49, 6.05, 24.93], [-4.18, 6.3, 25.44], [-2.87, 4.44, 25.25], [-3.96, 2.52, 26.12], [-0.37, 2.77, 26.05], [-1.26, 1.2, 26.41], [-0.33, 6.26, 27.06], [-1.47, 4.01, 26.99], [-9.28, 6.77, 7.21], [-8.54, 4.75, 7.49], [-9.42, 2.82, 7.45], [-8.59, 1.25, 7.94], [-6.8, 1.38, 8.27], [-5.62, 6.66, 8.86], [-6.86, 4.74, 8.75], [-9.62, 4.93, 9.31], [-0.04, 3.0, 9.4], [-9.52, 1.09, 9.63], [-6.8, 6.8, 10.76], [-8.1, 4.8, 10.92], [-6.87, 2.92, 11.13], [-9.58, 3.19, 11.43], [-8.36, 1.34, 11.53], [-9.4, 6.39, 12.15], [-5.81, 6.58, 12.31], [-6.78, 5.1, 12.91], [-5.65, 3.15, 13.04], [-6.59, 0.84, 13.37], [-9.29, 1.51, 13.91], [-8.34, 6.28, 14.25], [-9.48, 4.33, 14.37], [-8.51, 2.85, 14.98], [-6.69, 3.04, 15.13], [-5.65, 1.02, 15.7], [-6.87, 6.24, 15.87], [-9.57, 6.53, 16.1], [-10.79, 4.61, 16.38], [-9.48, 2.59, 16.55], [-6.78, 1.34, 17.63], [-8.09, 6.38, 17.8], [-6.87, 4.47, 18.08], [-9.57, 4.76, 18.31], [-8.34, 2.9, 18.48], [-9.39, 0.88, 19.05], [-5.81, 1.08, 19.21], [-6.78, 6.67, 19.81], [-5.65, 4.72, 19.93], [-6.59, 2.41, 20.27], [-9.29, 3.09, 20.81], [-8.34, 0.78, 21.14], [-9.48, 5.9, 21.27], [-8.5, 4.43, 21.84], [-6.69, 4.61, 22.05], [-5.65, 2.58, 22.62], [-6.88, 0.73, 22.77], [-9.56, 1.0, 23.03], [-10.78, 6.17, 23.33], [-9.45, 4.18, 23.43], [-6.72, 2.83, 24.6], [-8.12, 0.88, 24.73], [-6.86, 6.1, 25.0], [-9.59, 6.29, 25.35], [-8.31, 4.5, 25.32], [-9.34, 2.55, 25.84], [-5.78, 2.65, 26.2], [-6.65, 1.16, 26.92], [-5.71, 6.21, 26.99], [-6.56, 4.09, 27.13], [-8.14, 0.14, 45.72], [-2.15, 5.89, 46.34], [-10.06, 0.54, 46.55], [-1.92, 1.0, 46.11], [-9.06, 5.17, 45.72], [-0.99, 4.12, 46.2], [-5.22, 4.31, 44.31], [-10.48, 4.44, 44.84], [-3.73, 5.9, 44.95], [-6.87, 1.98, 45.0], [-0.74, 6.19, 44.72], [-10.01, 2.58, 44.76], [-6.54, 6.08, 44.6], [-3.99, 2.61, 44.44], [-0.36, 1.04, 45.12], [-5.14, 0.77, 44.29], [-1.14, 1.08, 43.24], [-9.05, 0.38, 43.79], [-1.13, 4.2, 43.18], [-9.3, 4.41, 43.1], [-2.23, 6.16, 42.93], [-8.2, 2.4, 43.18], [-2.61, 2.6, 42.71], [-7.82, 6.0, 42.67], [-3.91, 0.5, 42.42], [-6.53, 1.02, 42.43], [-3.96, 4.7, 42.34], [-6.52, 3.94, 42.43], [-10.63, 4.27, 41.25], [-5.26, 4.3, 40.94], [-9.14, 6.06, 40.93], [-1.37, 2.55, 40.93], [-6.07, 6.07, 40.93], [-4.44, 2.53, 40.92], [-1.26, 6.08, 40.93], [-9.25, 2.53, 40.93], [-5.26, 0.77, 40.91], [-10.65, 0.77, 40.65], [-6.61, 1.12, 39.58], [-3.89, 0.42, 39.58], [-6.55, 4.12, 39.39], [-3.96, 4.48, 39.39], [-7.77, 6.14, 39.17], [-2.74, 2.47, 39.18], [-8.14, 2.61, 38.9], [-2.37, 6.0, 38.9], [-9.35, 0.58, 38.69], [-1.16, 0.96, 38.69], [-9.3, 4.64, 38.51], [-1.21, 3.97, 38.51], [-5.25, 4.31, 37.42], [-10.65, 4.3, 37.16], [-3.74, 6.06, 37.15], [-6.77, 2.55, 37.15], [-0.68, 6.07, 37.15], [-9.83, 2.53, 37.15], [-6.65, 6.08, 37.15], [-3.85, 2.53, 37.15], [-10.65, 0.77, 37.13], [-5.25, 0.77, 36.87], [-1.22, 1.12, 35.81], [-9.29, 0.42, 35.81], [-1.16, 4.12, 35.61], [-9.35, 4.48, 35.61], [-2.37, 6.14, 35.4], [-8.14, 2.47, 35.4], [-2.74, 2.61, 35.12], [-7.77, 6.0, 35.13], [-3.95, 0.58, 34.92], [-6.55, 0.96, 34.92], [-3.91, 4.64, 34.73], [-6.6, 3.97, 34.73], [-10.65, 4.31, 33.64], [-5.24, 4.31, 33.37], [-9.16, 6.1, 33.47], [-1.43, 2.59, 33.32], [-6.05, 6.07, 33.38], [-4.42, 2.53, 33.27], [-1.24, 6.05, 33.55], [-9.3, 2.45, 33.5], [-5.23, 0.75, 33.41], [0.0, 0.69, 33.23], [-6.65, 1.04, 32.04], [-4.1, 0.41, 31.81], [-6.67, 4.07, 31.91], [-4.11, 4.61, 31.68], [-7.96, 6.05, 31.67], [-2.66, 2.66, 31.52], [-8.21, 2.51, 31.59], [-2.61, 6.19, 30.63], [-9.52, 0.52, 31.25], [-1.31, 0.8, 31.3], [-9.51, 4.43, 31.35], [-1.41, 4.4, 30.98], [-5.56, 4.29, 29.9], [-10.61, 4.15, 29.8], [-4.39, 6.1, 28.92], [-6.88, 2.48, 29.64], [-0.03, 6.0, 29.51], [-9.52, 2.48, 29.85], [-6.88, 6.12, 29.76], [-4.05, 2.49, 29.62], [0.0, 0.88, 29.76], [-5.55, 0.78, 30.04], [-1.81, 0.25, 28.77], [-9.85, 0.76, 28.04], [-1.04, 2.6, 29.39], [-9.71, 4.28, 28.0], [-8.36, 2.43, 28.01], [-2.61, 2.12, 27.99]], "largest_force_eV_per_A": 0.055}, "notes_on_the_results": {"warnings": ["Y₃TaO₇'s bare levels, and so the dipole, are those of its partly filled plane, and may be far from a real surface's. So may the line-up, where the crystals hardly bond.", "The joined cell has rearranged, moving an atom of O in Y₃TaO₇ by 2.0 Å, and another search could end elsewhere.", "Alone, the slab of Y₃TaO₇ has rearranged, moving an atom of Y by 1.5 Å. Its bare levels are that slab's, and the work is measured against it."]}, "run_times": ["structure search with the learned potential PET-MAD and D3 (230 atoms): 721 s on 16 vCPUs (AMD EPYC).", "r²SCAN+rVV10 potentials and edges of a bulk crystal in our DFT code, 2 runs (20 to 22 atoms): 9 to 15 s each on 16 vCPUs (AMD EPYC).", "HSE06 band edges of a bulk crystal in our DFT code, 2 runs (20 to 22 atoms): 7 to 13 s each on 60 vCPUs (AMD EPYC).", "r²SCAN+rVV10 relaxation of a slab in our DFT code, 5 runs (110 to 230 atoms): 68 to 995 s each on 16 vCPUs (AMD EPYC, Intel Xeon).", "r²SCAN+rVV10 single point of a slab in our DFT code, 5 runs (110 to 230 atoms): 44 to 260 s each on 16 vCPUs (AMD EPYC)."]}